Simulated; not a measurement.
{"series": "Local modes of C_O–Si_Al in α-Al₂O₃, by charge", "what_changes": "the charge", "about": "These values are gathered from the members' own records, and the series may have further members that aren't given here. A pair of members is compared in the methods that have both. The methods disagree on it if two put it in opposite orders, each by more than any stated margin, and it's otherwise too close to tell if one is within that margin. Signs are counted likewise. A percentage is null where the mean size is within the margin. Agreement between methods doesn't show that they're right.", "quantities": [{"quantity": "the harmonic wavenumber of the highest local vibrational mode of the defect's light atoms and their neighbours, in cm⁻¹", "methods_and_checks": ["Plane-wave PAW DFT in VASP, by finite displacements, in cells of 64 to 224 sites. Each method relaxes the defect itself, on one fixed lattice. A mode counts as local only outside the host's phonon bands, so a defect with none may still vibrate faster than one whose mode lies in a gap between them. Another method's value is for the mode that is highest in r²SCAN, though it may not be that method's own highest. It's r²SCAN's value times their ratio, which may be from a smaller cell or fewer k-points. A small v is a vacancy. For modes of heavier atoms, r²SCAN passed a check against 45 measured lines in semiconductors, with none in an oxide. It found no mode for one. Its harmonic values of the rest were 2.0% off on average and 9% at worst, and its changes between defects in one host were 8% off, with the right sign in 269 of the 270 that were over 3%. HSE06 was about 2% off, and PBEsol and RPBE 3 to 4% too low."], "members": [{"member": "-3", "note": "In r²SCAN it lies 28% above the host's phonon bands. The light atom with the largest share is C (76%), which is nearest to Si at 1.70 Å and Al at 1.87 Å.", "r²SCAN": 1126.0, "HSE06": 1127.0, "PBEsol": 1102.0, "RPBE": 1116.0}, {"member": "-1", "note": "In r²SCAN it lies 29% above the host's phonon bands. The light atom with the largest share is C (82%), which is nearest to Si at 1.72 Å and Al at 1.86 Å.", "r²SCAN": 1132.0, "HSE06": 1125.0, "PBEsol": 1115.0, "RPBE": 1130.0}, {"member": "0", "note": "In r²SCAN it lies 15% above the host's phonon bands. The light atom with the largest share is C (78%), which is nearest to Si at 1.79 Å and Al at 1.92 Å.", "r²SCAN": 1007.0, "HSE06": 1003.0, "PBEsol": 996.0, "RPBE": 1009.0}, {"member": "+1", "note": "In r²SCAN it lies 8% above the host's phonon bands. The light atom with the largest share is C (68%), which is nearest to Si at 1.83 Å and Al at 1.99 Å.", "r²SCAN": 946.0, "HSE06": 946.0, "PBEsol": 935.0, "RPBE": 945.0}, {"member": "+2", "note": "In r²SCAN it lies 6% above the host's phonon bands. The light atom with the largest share is C (68%), which is nearest to O at 1.57 Å and Si at 1.87 Å.", "r²SCAN": 932.0, "HSE06": 943.0, "PBEsol": 924.0, "RPBE": 929.0}], "agreement": {"margin": 10.0, "all methods": {"on_each_member's_sign": {"agree": 5, "disagree": 0}, "on_each_pair's_order": {"agree": 8, "disagree": 0, "too_close_to_tell": 2}}, "HSE06 against r²SCAN": {"on_each_member's_sign": {"agree": 5, "disagree": 0}, "on_each_pair's_order": {"agree": 8, "disagree": 0, "too_close_to_tell": 2}, "mean_difference": 0.2, "mean_absolute_difference_as_percent_of_the_mean_size": 0.4, "mean_absolute_difference_in_changes_between_members_as_percent_of_their_mean_size": 7.1}, "PBEsol against r²SCAN": {"on_each_member's_sign": {"agree": 5, "disagree": 0}, "on_each_pair's_order": {"agree": 9, "disagree": 0, "too_close_to_tell": 1}, "mean_difference": -14.2, "mean_absolute_difference_as_percent_of_the_mean_size": 1.4, "mean_absolute_difference_in_changes_between_members_as_percent_of_their_mean_size": 6.6}, "RPBE against r²SCAN": {"on_each_member's_sign": {"agree": 5, "disagree": 0}, "on_each_pair's_order": {"agree": 9, "disagree": 0, "too_close_to_tell": 1}, "mean_difference": -2.8, "mean_absolute_difference_as_percent_of_the_mean_size": 0.3, "mean_absolute_difference_in_changes_between_members_as_percent_of_their_mean_size": 4.5}}}]}